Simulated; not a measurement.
{"property": "segregation of a dopant, solute or vacancy to a planar fault", "host": "ZrN", "host_structure": "rock-salt", "fault": "coherent twin boundary through the cations on (1 1 1)", "guest": "V on a site of Zr", "series": ["Guests on sites of Zr at the coherent twin boundary through the cations on (1 1 1) in rock-salt ZrN"], "definition": "A segregation energy is that of the cell with the guest at a site, less that with it at the reference, 8.0 Å from the fault's middle. A negative one means that the fault binds the guest. The crystal is mirrored across the boundary.", "method": "r²SCAN, with plane waves and PAW, in a fixed periodic cell of 252 sites, in which the faults lie 19 Å apart and the guest 9.7 Å from its images. The learned potential PET-MAD, which knows no charge, relaxed 12 starts, with the guest or its neighbours pushed off each site. r²SCAN relaxed every atom, from each ideal site, keeping each start's symmetry. The plane waves faded out smoothly about a cutoff of 510 eV, with Gaussian smearing of 0.2 eV, and energies are taken to zero width. It was relaxed on 3×3×1 k-points, and its energy is on 8×8×2. The DFT code's search for lower electronic states ran on each final structure, on the coarser mesh, and included magnetic ones. PBEsol and RPBE repeated the main sites as single points on r²SCAN's structures, at 480 and 480 eV. The structures were scaled by 0.993 for PBEsol and 1.007 for RPBE, which brings the pure host to that functional's own volume. There is no spin–orbit coupling, and no vibration or temperature. Neighbours are listed out to 2.80 Å, or to 1.22 times the nearest one's distance if that is more. The guest was also pushed 0.3 Å and relaxed again, at the twin's own site along the normal and both ways in the plane, and at the farthest site along the normal.", "known_errors": "These segregation energies haven't been checked against measurements. Wider or longer cells, or denser k-meshes, moved the energies of ten substitutional solutes in nonmagnetic elemental metals by 0.005 eV (5%) on average, and at most by 0.02. Larger cells weren't tried in compounds. A search with three times the starts and no symmetry changed one of 13 cases drawn at random, none of them an interstitial, by over 0.01 eV. That was Ni in TiN, by 0.06, which can leave its site in several directions. A metal's expansion is an estimate, corrected by the finer mesh's stress and a guessed stiffness, and can differ by 0.05 Å from its relaxed structure's.", "doubts": ["Some of these results are doubtful; see the notes after them."], "segregation_energy_on_the_site_nearest_the_fault's_middle_eV": {"r2SCAN": 0.878, "PBEsol": 0.309, "RPBE": 0.467}, "agreement": "The methods agree on the sign. They span 0.569, or 103% of their mean size.", "lowest_site_near_the_fault": {"height_ang": -2.68, "segregation_energy_eV": {"r2SCAN": 0.018, "PBEsol": 0.042, "RPBE": 0.027}}, "sites": [{"height_ang": 0.0, "segregation_energy_eV": {"r2SCAN": 0.878, "PBEsol": 0.309, "RPBE": 0.467}, "r2SCAN": {"without_the_guest": {"neighbours_ang": "6 N at 2.339", "bader_charge_e": 1.74}, "neighbours_ang": "6 N at 2.301", "move_off_the_site_ang": 0.0, "bader_charge_e": 1.27, "moment_muB": 1.36, "segregation_on_the_coarser_mesh_eV": 0.803}}, {"height_ang": -2.68, "segregation_energy_eV": {"r2SCAN": 0.018, "PBEsol": 0.042, "RPBE": 0.027}, "r2SCAN": {"without_the_guest": {"neighbours_ang": "3 N at 2.266, 3 N at 2.285", "bader_charge_e": 2.06}, "neighbours_ang": "3 N at 2.242, 3 N at 2.261", "move_off_the_site_ang": 0.06, "bader_charge_e": 1.46, "moment_muB": 2.05, "segregation_on_the_coarser_mesh_eV": 0.032}}, {"height_ang": -5.34, "segregation_energy_eV": {"r2SCAN": -0.025}, "r2SCAN": {"without_the_guest": {"neighbours_ang": "3 N at 2.289, 3 N at 2.311", "bader_charge_e": 1.95}, "neighbours_ang": "6 N at 2.262", "move_off_the_site_ang": 0.03, "bader_charge_e": 1.44, "moment_muB": 2.02, "segregation_on_the_coarser_mesh_eV": -0.047}}, {"height_ang": -7.97, "role": "the reference", "stands_at_eV": 0.0, "r2SCAN": {"without_the_guest": {"neighbours_ang": "3 N at 2.286, 3 N at 2.297", "bader_charge_e": 1.98}, "neighbours_ang": "6 N at 2.257", "move_off_the_site_ang": 0.01, "bader_charge_e": 1.44, "moment_muB": 2.01}}], "change_in_the_fault's_energy_for_each_percent_of_those_sites_mJ_per_m2": {"about": "It's an estimate for dilute guests spread at random, with no segregation. One part sums the energies on the 3 atomic planes of Zr nearest the fault, and is uncertain by about 1.3, from the reference alone. The other is from the fault's own stress, as each per cent changes the lattice by −0.056%, taken as alike along all axes.", "r2SCAN": 13.1, "its_parts": {"from_the_sites": 16.1, "from_the_lattice": -3.0}}, "relaxation_volume_at_the_reference_from_the_cell's_pressure_r2SCAN_ang3": -4.1, "clean_fault_r2SCAN": {"energy_mJ_per_m2": 43.8, "expansion_along_the_normal_ang": 0.08, "volume_for_each_site_ang3": 12.1}, "perfect_crystal_r2SCAN": {"space_group": "Fm-3m (225)", "unstrained_cell_to_which_the_indices_refer": {"a_ang": 4.586, "b_ang": 4.586, "c_ang": 4.586, "alpha": 90.0, "beta": 90.0, "gamma": 90.0}, "bulk_modulus_at_fixed_shape_and_sites_GPa": 262}, "structures_r2SCAN": {"about": "The atoms are those nearest the guest, in Å from it, with z along the fault's normal.", "cell_ang": [[9.729, 0.0, 0.0], [-4.864, 8.425, 0.0], [0.0, 0.0, 37.212]], "at_a_height_of_0.0_ang": ["V 0.000 0.000 0.000", "N -1.596 -0.922 -1.377", "N -1.596 -0.922 1.377", "N 0.000 1.843 -1.377", "N 0.000 1.843 1.377", "N 1.596 -0.922 -1.377", "N 1.596 -0.922 1.377", "Zr 1.604 2.794 0.000", "Zr -1.618 -2.786 0.000", "Zr 3.222 -0.008 0.000", "Zr 1.618 -2.786 0.000", "Zr -3.222 -0.008 0.000", "Zr -1.604 2.795 0.000", "Zr 1.609 0.929 -2.659", "Zr 1.609 0.929 2.659", "Zr 0.000 -1.859 -2.659", "Zr 0.000 -1.859 2.659", "Zr -1.610 0.929 -2.659", "Zr -1.610 0.929 2.659", "N 0.000 0.000 -3.978", "N 0.000 0.000 3.978", "N 3.232 1.866 -1.391", "N 3.232 1.866 1.391", "N 0.000 -3.732 -1.391", "N 0.000 -3.732 1.391", "N -3.232 1.866 -1.391", "N -3.232 1.866 1.391"], "at_the_reference": ["V 0.000 0.000 0.000", "N -1.601 -0.924 -1.295", "N 0.000 1.848 -1.295", "N 1.601 -0.924 -1.295", "N 1.595 0.921 1.307", "N 0.000 -1.842 1.307", "N -1.595 0.921 1.307", "Zr -1.606 -0.927 2.617", "Zr 0.000 1.854 2.617", "Zr 1.606 -0.927 2.617", "Zr 1.610 0.930 -2.616", "Zr 0.000 -1.860 -2.616", "Zr -1.610 0.930 -2.616", "Zr 1.609 2.786 0.019", "Zr -1.609 -2.786 0.019", "Zr 3.217 0.000 0.019", "Zr 1.609 -2.786 0.019", "Zr -3.217 0.000 0.019", "Zr -1.609 2.786 0.019", "N 0.000 0.000 -3.940", "N 3.241 1.871 -1.309", "N 0.000 -3.743 -1.309", "N -3.241 1.871 -1.309", "N 3.242 -1.872 1.322", "N 0.000 3.743 1.322", "N -3.242 -1.872 1.322", "N 0.000 0.000 3.987"]}, "notes_on_the_results": {"doubts": ["In PBEsol the largest moments at the main sites are 1.29, 0 and 1.45 μB, unlike r²SCAN's, so its energies are of another magnetic state.", "In RPBE the largest moments at the main sites are 1.69, 0 and 1.77 μB, unlike r²SCAN's, so its energies are of another magnetic state."]}, "run_times": ["r²SCAN relaxation of the perfect crystal, in the DFT code (2 atoms): 22 s on 8 vCPUs (AMD EPYC).", "a search of a boundary's structures on the learned potential PET-MAD (28 atoms): 44 s on 16 vCPUs (Intel Xeon).", "r²SCAN relaxation of a fault, with single points of it and of the perfect crystal, in the DFT code (28 atoms): 509 s on 16 vCPUs (AMD EPYC).", "a search of a guest's sites and forms on the learned potential PET-MAD (252 atoms): 64 s on 16 vCPUs (Intel Xeon).", "r²SCAN runs of the wide cell without a guest, in the DFT code, 2 runs (252 atoms): 299 to 936 s each on 16 vCPUs (AMD EPYC, Intel Xeon).", "r²SCAN relaxation and single point of a guest at one site, in the DFT code, 5 runs (252 atoms): 1,105 to 2,568 s each on 32 vCPUs (AMD EPYC).", "r²SCAN relaxation and single point of a guest at one site, in the DFT code, 3 runs (252 atoms): 67 to 93 s each on one H100.", "PBEsol search for the perfect crystal's volume, in the DFT code (2 atoms): 23 s on 8 vCPUs (Intel Xeon).", "PBEsol single points on r²SCAN's structures, in the DFT code, 3 runs (252 atoms): 43 to 69 s each on one H100.", "RPBE search for the perfect crystal's volume, in the DFT code (2 atoms): 23 s on 8 vCPUs (Intel Xeon).", "RPBE single points on r²SCAN's structures, in the DFT code, 3 runs (252 atoms): 42 to 99 s each on one H100."]}